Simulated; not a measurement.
{"series": "Ordered monolayers: R–COOH → RCOO* + H*; bare AlN(10-10); 3.24 molecules per nm²", "what_changes": "the tail", "about": "These values are gathered from the members' own records, and the series may have further members that aren't given here. A pair of members is compared in the methods that have both. The methods disagree on it if two put it in opposite orders, each by more than any stated margin, and it's otherwise too close to tell if one is within that margin. Signs are counted likewise. A percentage is null where the mean size is within the margin. Agreement between methods doesn't show that they're right.", "quantities": [{"quantity": "the energy of the equation, per molecule, in eV", "methods_and_checks": ["Plane-wave PAW DFT in VASP 6.6.1, at 0 K with no vibrations. rev-vdW-DF2 relaxed the structures, and r²SCAN+rVV10, optB88-vdW and BEEF-vdW are single points on those. These calculations missed our marks against measured monolayers, as their changes of work function are off by 69 to 87%, mostly too negative, and their energies are unchecked. A second, harder search of 55 random layers found a packing over 0.1 eV lower for 3 of them, by up to 0.3 eV (16%). It moved their changes of work function, which depend strongly on the packing, by about 0.14 eV (12%) on average, and by up to 1.6 eV."], "members": [{"member": "R = ethyl", "rev-vdW-DF2": -4.65, "r²SCAN+rVV10": -4.94, "optB88-vdW": -4.84, "BEEF-vdW": -4.43}, {"member": "R = butyl", "rev-vdW-DF2": -4.81, "r²SCAN+rVV10": -5.11, "optB88-vdW": -5.06, "BEEF-vdW": -4.56}, {"member": "R = 1H,1H,2H,2H-perfluorohexyl", "rev-vdW-DF2": -5.04, "r²SCAN+rVV10": -5.44, "optB88-vdW": -5.45, "BEEF-vdW": -4.9}, {"member": "R = pentafluorophenyl", "rev-vdW-DF2": -4.94, "r²SCAN+rVV10": -5.31, "optB88-vdW": -5.26, "BEEF-vdW": -4.79}, {"member": "R = phenyl", "rev-vdW-DF2": -4.83, "r²SCAN+rVV10": -5.15, "optB88-vdW": -5.09, "BEEF-vdW": -4.58}, {"member": "R = benzyl", "rev-vdW-DF2": -4.99, "r²SCAN+rVV10": -5.32, "optB88-vdW": -5.28, "BEEF-vdW": -4.68}, {"member": "R = octyl", "rev-vdW-DF2": -5.11, "r²SCAN+rVV10": -5.4, "optB88-vdW": -5.5, "BEEF-vdW": -4.86}, {"member": "R = 11-aminoundecyl", "rev-vdW-DF2": -5.43, "r²SCAN+rVV10": -5.72, "optB88-vdW": -5.94, "BEEF-vdW": -5.1}, {"member": "R = 11-hydroxyundecyl", "rev-vdW-DF2": -5.43, "r²SCAN+rVV10": -5.72, "optB88-vdW": -5.94, "BEEF-vdW": -5.13}, {"member": "R = undec-10-enyl", "rev-vdW-DF2": -5.31, "r²SCAN+rVV10": -5.6, "optB88-vdW": -5.78, "BEEF-vdW": -5.01}, {"member": "R = undecyl", "rev-vdW-DF2": -5.34, "r²SCAN+rVV10": -5.62, "optB88-vdW": -5.82, "BEEF-vdW": -5.06}, {"member": "R = 12,12,12-trifluorododecyl", "rev-vdW-DF2": -5.49, "r²SCAN+rVV10": -5.78, "optB88-vdW": -6.03, "BEEF-vdW": -5.23}, {"member": "R = biphenyl-4-yl", "rev-vdW-DF2": -5.23, "r²SCAN+rVV10": -5.57, "optB88-vdW": -5.63, "BEEF-vdW": -4.9}, {"member": "R = dodecyl", "rev-vdW-DF2": -5.43, "r²SCAN+rVV10": -5.71, "optB88-vdW": -5.94, "BEEF-vdW": -5.14}, {"member": "R = octadecyl", "rev-vdW-DF2": -5.91, "r²SCAN+rVV10": -6.17, "optB88-vdW": -6.63, "BEEF-vdW": -5.56}], "agreement": {"margin": 0.1, "all methods": {"on_each_member's_sign": {"agree": 15, "disagree": 0}, "on_each_pair's_order": {"agree": 82, "disagree": 0, "too_close_to_tell": 23}}, "r²SCAN+rVV10 against rev-vdW-DF2": {"on_each_member's_sign": {"agree": 15, "disagree": 0}, "on_each_pair's_order": {"agree": 86, "disagree": 0, "too_close_to_tell": 19}, "mean_difference": -0.308, "mean_absolute_difference_as_percent_of_the_mean_size": 5.9, "mean_absolute_difference_in_changes_between_members_as_percent_of_their_mean_size": 10.5}, "optB88-vdW against rev-vdW-DF2": {"on_each_member's_sign": {"agree": 15, "disagree": 0}, "on_each_pair's_order": {"agree": 89, "disagree": 0, "too_close_to_tell": 16}, "mean_difference": -0.417, "mean_absolute_difference_as_percent_of_the_mean_size": 8.0, "mean_absolute_difference_in_changes_between_members_as_percent_of_their_mean_size": 42.0}, "BEEF-vdW against rev-vdW-DF2": {"on_each_member's_sign": {"agree": 15, "disagree": 0}, "on_each_pair's_order": {"agree": 84, "disagree": 0, "too_close_to_tell": 21}, "mean_difference": 0.267, "mean_absolute_difference_as_percent_of_the_mean_size": 5.1, "mean_absolute_difference_in_changes_between_members_as_percent_of_their_mean_size": 18.1}}}, {"quantity": "the change of work function, in eV", "methods_and_checks": ["Plane-wave PAW DFT in VASP 6.6.1, at 0 K with no vibrations. rev-vdW-DF2 relaxed the structures, and r²SCAN+rVV10, optB88-vdW and BEEF-vdW are single points on those. These calculations missed our marks against measured monolayers, as their changes of work function are off by 69 to 87%, mostly too negative, and their energies are unchecked. A second, harder search of 55 random layers found a packing over 0.1 eV lower for 3 of them, by up to 0.3 eV (16%). It moved their changes of work function, which depend strongly on the packing, by about 0.14 eV (12%) on average, and by up to 1.6 eV."], "members": [{"member": "R = ethyl", "rev-vdW-DF2": -1.87, "r²SCAN+rVV10": -1.88, "optB88-vdW": -1.87, "BEEF-vdW": -1.77}, {"member": "R = butyl", "rev-vdW-DF2": -1.5, "r²SCAN+rVV10": -1.5, "optB88-vdW": -1.5, "BEEF-vdW": -1.41}, {"member": "R = 1H,1H,2H,2H-perfluorohexyl", "rev-vdW-DF2": -0.05, "r²SCAN+rVV10": -0.04, "optB88-vdW": -0.04, "BEEF-vdW": 0.05}, {"member": "R = pentafluorophenyl", "rev-vdW-DF2": -0.75, "r²SCAN+rVV10": -0.79, "optB88-vdW": -0.74, "BEEF-vdW": -0.64}, {"member": "R = phenyl", "rev-vdW-DF2": -1.76, "r²SCAN+rVV10": -1.78, "optB88-vdW": -1.77, "BEEF-vdW": -1.69}, {"member": "R = benzyl", "rev-vdW-DF2": -1.35, "r²SCAN+rVV10": -1.35, "optB88-vdW": -1.35, "BEEF-vdW": -1.25}, {"member": "R = octyl", "rev-vdW-DF2": -1.55, "r²SCAN+rVV10": -1.56, "optB88-vdW": -1.55, "BEEF-vdW": -1.46}, {"member": "R = 11-aminoundecyl", "rev-vdW-DF2": -2.24, "r²SCAN+rVV10": -2.26, "optB88-vdW": -2.24, "BEEF-vdW": -2.12}, {"member": "R = 11-hydroxyundecyl", "rev-vdW-DF2": -1.29, "r²SCAN+rVV10": -1.3, "optB88-vdW": -1.29, "BEEF-vdW": -1.2}, {"member": "R = undec-10-enyl", "rev-vdW-DF2": -1.27, "r²SCAN+rVV10": -1.27, "optB88-vdW": -1.27, "BEEF-vdW": -1.18}, {"member": "R = undecyl", "rev-vdW-DF2": -1.48, "r²SCAN+rVV10": -1.48, "optB88-vdW": -1.48, "BEEF-vdW": -1.38}, {"member": "R = 12,12,12-trifluorododecyl", "rev-vdW-DF2": -0.65, "r²SCAN+rVV10": -0.65, "optB88-vdW": -0.65, "BEEF-vdW": -0.56}, {"member": "R = biphenyl-4-yl", "rev-vdW-DF2": -1.82, "r²SCAN+rVV10": -1.84, "optB88-vdW": -1.83, "BEEF-vdW": -1.75}, {"member": "R = dodecyl", "rev-vdW-DF2": -1.5, "r²SCAN+rVV10": -1.51, "optB88-vdW": -1.5, "BEEF-vdW": -1.41}, {"member": "R = octadecyl", "rev-vdW-DF2": -1.49, "r²SCAN+rVV10": -1.5, "optB88-vdW": -1.49, "BEEF-vdW": -1.4}], "agreement": {"margin": 0.3, "all methods": {"on_each_member's_sign": {"agree": 14, "disagree": 0, "too_close_to_tell": 1}, "on_each_pair's_order": {"agree": 67, "disagree": 0, "too_close_to_tell": 38}}, "r²SCAN+rVV10 against rev-vdW-DF2": {"on_each_member's_sign": {"agree": 14, "disagree": 0, "too_close_to_tell": 1}, "on_each_pair's_order": {"agree": 67, "disagree": 0, "too_close_to_tell": 38}, "mean_difference": -0.00933, "mean_absolute_difference_as_percent_of_the_mean_size": 0.8, "mean_absolute_difference_in_changes_between_members_as_percent_of_their_mean_size": 2.3}, "optB88-vdW against rev-vdW-DF2": {"on_each_member's_sign": {"agree": 14, "disagree": 0, "too_close_to_tell": 1}, "on_each_pair's_order": {"agree": 67, "disagree": 0, "too_close_to_tell": 38}, "mean_difference": 0.0, "mean_absolute_difference_as_percent_of_the_mean_size": 0.2, "mean_absolute_difference_in_changes_between_members_as_percent_of_their_mean_size": 0.8}, "BEEF-vdW against rev-vdW-DF2": {"on_each_member's_sign": {"agree": 14, "disagree": 0, "too_close_to_tell": 1}, "on_each_pair's_order": {"agree": 67, "disagree": 0, "too_close_to_tell": 38}, "mean_difference": 0.0933, "mean_absolute_difference_as_percent_of_the_mean_size": 6.8, "mean_absolute_difference_in_changes_between_members_as_percent_of_their_mean_size": 2.4}}}]}